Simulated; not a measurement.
{"material": "amorphous Si₈₈Mg₁₂ oxynitride with 32% N", "family": "silicate, aluminate and oxynitride glasses", "design": {"Al": 0, "Mg": 12, "Sr": 0, "La": 0, "Y": 0, "Sc": 0, "Ta": 0, "Ti": 0, "nitrogen": 32}, "nominal_atomic_percent": {"Si": 33.58, "Mg": 4.58, "O": 42.05, "N": 19.79}, "method": "One small cell of this glass, which a learned potential quenched from the melt. r²SCAN in the DFT code relaxed the atoms without spin, in a cell whose volume the potential had set, and HSE06 was run on the result. A gap lies between a cell's highest filled and lowest empty levels at Γ, so tail and defect states count. The formation energy is from the elements' crystals and O₂ and N₂ molecules, with no correction. The quench is many orders of magnitude faster than any real melt's, and the glass has no hydrogen or pores, so a deposited film may be denser or lighter. This composition may crystallise, unmix or lose nitrogen when it is really melted.", "check_against_measurements": "None of these values has been checked against measurements.", "atoms_in_the_cell": {"Mg": 4, "N": 16, "O": 34, "Si": 27}, "shows_crystalline_order": false, "formation_energy_ev_per_atom": -2.226, "r2scan_gap_ev": 3.637, "hse06_gap_ev": 4.638, "relaxation": {"converged": true, "steps": 7, "energy_change_ev": -0.122, "largest_force_left_ev_per_angstrom": 0.029}, "structure_from_the_learned_potential": {"cubic_cell_side_angstrom": 10.12, "positions_angstrom": {"Mg": [[3.894, 2.907, 1.959], [8.36, 9.056, 5.582], [2.389, 5.376, 2.137], [0.631, 6.769, 4.941]], "N": [[5.353, 4.066, 1.124], [4.162, 4.463, 3.418], [8.862, 2.92, 5.226], [7.973, 4.499, 0.167], [9.812, 1.91, 1.043], [0.962, 9.481, 1.966], [4.699, 1.103, 2.14], [0.47, 4.985, 6.896], [5.636, 3.711, 8.44], [8.175, 4.796, 7.309], [9.917, 6.068, 9.579], [9.02, 9.559, 9.756], [6.593, 1.313, 4.518], [7.137, 4.163, 3.374], [6.346, 8.947, 6.003], [1.439, 8.357, 8.741]], "O": [[3.144, 2.237, 7.722], [3.234, 4.927, 6.153], [3.36, 8.035, 2.721], [5.929, 6.241, 7.1], [1.993, 7.187, 6.452], [5.747, 8.976, 3.259], [4.62, 1.474, 9.661], [8.674, 9.82, 2.287], [9.637, 8.086, 4.188], [4.367, 0.356, 4.87], [1.97, 7.066, 0.905], [5.539, 1.246, 7.196], [2.038, 3.499, 1.533], [8.717, 6.229, 2.166], [7.328, 2.223, 9.964], [2.016, 5.83, 4.001], [9.835, 3.342, 8.93], [2.301, 5.797, 8.656], [2.497, 9.895, 6.766], [6.276, 3.783, 5.832], [4.173, 8.09, 7.667], [9.157, 5.478, 4.658], [7.572, 7.33, 0.313], [0.844, 0.792, 8.427], [9.48, 9.026, 7.091], [6.726, 8.406, 8.413], [4.418, 6.867, 4.711], [6.215, 9.64, 0.447], [9.854, 4.123, 2.501], [0.946, 2.156, 3.538], [5.706, 6.484, 2.518], [3.46, 9.414, 0.537], [9.695, 0.345, 4.567], [1.116, 1.96, 6.095]], "Si": [[6.411, 3.677, 10.035], [5.639, 4.815, 2.608], [2.602, 8.425, 7.425], [4.854, 7.632, 3.321], [5.774, 7.894, 7.214], [6.439, 4.681, 7.204], [5.34, 0.462, 3.515], [1.33, 6.843, 9.499], [9.198, 4.46, 5.967], [9.552, 4.855, 8.359], [9.895, 9.376, 3.295], [3.511, 5.469, 4.606], [2.423, 8.622, 1.522], [5.714, 0.388, 5.841], [7.385, 8.806, 9.805], [4.719, 2.212, 8.212], [4.799, 0.3, 0.669], [7.127, 2.95, 4.685], [0.667, 2.858, 2.107], [8.533, 6.081, 0.544], [0.076, 1.866, 4.884], [2.062, 5.592, 7.048], [8.81, 2.9, 0.01], [9.671, 0.165, 1.061], [8.634, 4.965, 3.153], [0.059, 9.44, 8.44], [1.932, 1.23, 7.286]]}}, "structure_relaxed_by_dft": {"cubic_cell_side_angstrom": 10.12, "positions_angstrom": {"Mg": [[3.882, 2.898, 1.968], [8.357, 9.071, 5.608], [2.407, 5.36, 2.16], [0.631, 6.814, 4.944]], "N": [[5.339, 4.059, 1.123], [4.151, 4.468, 3.426], [8.881, 2.936, 5.211], [7.952, 4.528, 0.162], [9.813, 1.918, 1.049], [0.944, 9.474, 1.951], [4.69, 1.084, 2.125], [0.479, 4.968, 6.918], [5.655, 3.701, 8.429], [8.177, 4.809, 7.317], [9.901, 6.099, 9.586], [9.021, 9.558, 9.751], [6.558, 1.314, 4.511], [7.137, 4.146, 3.361], [6.348, 8.959, 6.016], [1.444, 8.362, 8.737]], "O": [[3.127, 2.242, 7.726], [3.239, 4.937, 6.163], [3.359, 8.028, 2.703], [5.934, 6.222, 7.049], [1.994, 7.189, 6.453], [5.745, 8.972, 3.238], [4.623, 1.478, 9.641], [8.667, 9.871, 2.295], [9.625, 8.112, 4.18], [4.358, 0.327, 4.841], [1.967, 7.06, 0.904], [5.493, 1.251, 7.165], [2.034, 3.503, 1.544], [8.751, 6.213, 2.194], [7.339, 2.243, 9.971], [1.992, 5.819, 4.019], [9.838, 3.361, 8.961], [2.299, 5.81, 8.658], [2.502, 9.894, 6.78], [6.309, 3.769, 5.825], [4.19, 8.094, 7.66], [9.166, 5.496, 4.683], [7.586, 7.357, 0.397], [0.841, 0.792, 8.431], [9.504, 9.0, 7.086], [6.782, 8.304, 8.407], [4.393, 6.88, 4.696], [6.206, 9.638, 0.396], [9.854, 4.089, 2.54], [0.99, 2.134, 3.539], [5.698, 6.473, 2.506], [3.456, 9.414, 0.506], [9.685, 0.358, 4.569], [1.118, 1.948, 6.099]], "Si": [[6.403, 3.682, 10.04], [5.623, 4.809, 2.606], [2.62, 8.422, 7.431], [4.86, 7.628, 3.308], [5.789, 7.877, 7.203], [6.444, 4.666, 7.19], [5.327, 0.447, 3.495], [1.323, 6.853, 9.502], [9.212, 4.463, 5.984], [9.537, 4.868, 8.383], [9.878, 9.397, 3.287], [3.502, 5.477, 4.609], [2.438, 8.63, 1.508], [5.693, 0.38, 5.826], [7.385, 8.786, 9.799], [4.714, 2.219, 8.197], [4.797, 0.304, 0.649], [7.137, 2.931, 4.667], [0.681, 2.851, 2.121], [8.53, 6.092, 0.579], [0.088, 1.869, 4.872], [2.067, 5.595, 7.055], [8.805, 2.932, 0.03], [9.656, 0.182, 1.053], [8.643, 4.942, 3.183], [0.059, 9.444, 8.432], [1.929, 1.223, 7.293]]}}, "run_times": ["a learned potential's quench at 7 K/ps in LAMMPS, 4 melts to a run, 4 runs (396 to 403 atoms): 4,049 to 4,308 s each on 4 vCPUs (AMD EPYC).", "a learned potential's quench of 6 small cells in LAMMPS (81 atoms): 258 s on 4 vCPUs (AMD EPYC).", "r²SCAN relaxation, 6 runs (79 to 81 atoms): 18 to 36 s each on 16 vCPUs (AMD EPYC, Intel Xeon).", "r²SCAN single point, 6 runs (79 to 81 atoms): 5 to 14 s each on 16 vCPUs (AMD EPYC, Intel Xeon).", "HSE06 single point, 6 runs (79 to 81 atoms): 13 to 30 s each on 16 vCPUs (AMD EPYC, Intel Xeon)."]}